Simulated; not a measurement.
{"property": "nucleation of a metal on a surface: a small cluster, flat against heaped", "metal": "Sb", "atoms": 3, "substrate": "4H-SiC(0001), with one H on each top Si atom", "series": ["Sb clusters on 4H-SiC(0001), with one H on each top Si atom, by the number of atoms", "Clusters of 3 atoms on 4H-SiC(0001), with one H on each top Si atom, by the metal", "Clusters of 3 Sb atoms, by the substrate"], "slab": "The slab was cut from the bulk crystal, with 4 bilayers and an H-capped back. The lowest bilayer and its H are held. Its cell has 120 atoms. It ends on a hexagonally stacked bilayer, which is one of this polytype's two sorts of terrace.", "method": "Plane-wave PAW DFT, with a dipole correction, a 2×2 k-mesh and 0.03 eV of Gaussian smearing, from which the energies are extrapolated to none. r²SCAN+rVV10 (cutoff 510 eV) chose the structures. PBEsol (510 eV) and rev-vdW-DF2 (510 eV) relaxed those again wherever they give a value, with no wider search. All are on r²SCAN+rVV10's lattice. In the DFT code each final energy had a search for lower electronic states with collinear spins, which doesn't try every magnetic order. There is no spin–orbit, zero-point or thermal term, and no vibrations were calculated. The free atom is in each method's lowest state, which needn't be the real atom's.", "search": "The learned potentials PET-MAD-S v1.6.0 and PET-OMat-S v1.0.0 (with D3) and a third one relaxed 370 random, grown and altered starts, and any that split or came within 4.3 Å of its periodic image was dropped. r²SCAN+rVV10 at 450 eV on a 1×1 k-mesh shifted off Γ began to relax 16 of their low structures, and went on with 8, of which 4 had the full settings. A potential also chose some of the relaxations' steps, but every structure here ends on DFT's own forces (at most 0.06 eV/Å, or 0.08 in the other relaxed methods).", "definitions": "A cluster is heaped if an atom sits on top of others, or stands over 1.2 Å above one and clearly further from the slab, so an upright one counts. Any other is called flat, and can be tilted, puckered or even three-dimensional. Either may be a saddle. One under which a bond of the slab has parted counts apart, as reacted. Reactions, alloying and defects weren't searched for. But for their difference, the energies are of the lower of flat and heaped, and a positive binding is a gain.", "known_errors": "This method missed our own marks against measurements. In r²SCAN+rVV10, dimers' binding on metals had a median error of 47% (0.09 eV; always guessing the measured median gives 34%), too strong in 6 of 14, with the right sign in 10 of 11 changes over 0.1 eV. Lone atoms' binding, nearly all on metals, had a median error of 26% (0.53 eV; always guessing the measured median gives 15%), too strong in 21 of 26, with the right sign in 48 of 62 changes over 0.1 eV. Whether the flat cluster of six is the lower gave the observed wetting in 50 of 59 pairs, and wrongly said 'wets' in 9 and 'does not wet' in 0, while guessing that metals alone are wetted gets 50. No nitride, silica or passivated face was among these. A search of twice the effort from another seed, on 25 random pairs of this sort, ended over 0.1 eV lower for 8 of 129 structures and as much higher for 1 (by at most 1.2 eV, or 11% of that one's binding against free atoms). It found 6 forms that the first hadn't, and missed 3. With a denser mesh (and a metal one layer thicker) or a wider sheet, the binding per atom of 12 clusters of four against free atoms moved by at most 0.09 eV (2%). Heaped less flat moved by at most 0.11 eV (10% of its mean size), but for one case whose new search missed the lowest heap, by 2.0 eV.", "doubts": ["Some of these results are doubtful; see the notes after them."], "energies_eV": {"heaped less flat, for the whole cluster (positive if flat is lower)": {"r²SCAN+rVV10": 0.05, "PBEsol": 0.01, "rev-vdW-DF2": 0.03}, "binding per atom, against lone adatoms": {"r²SCAN+rVV10": 1.72, "PBEsol": 2.02, "rev-vdW-DF2": 1.86}, "binding of the last atom, against a lone adatom": {"r²SCAN+rVV10": 2.39, "PBEsol": 2.63, "rev-vdW-DF2": 2.35}, "binding per atom, against free atoms": {"r²SCAN+rVV10": 1.86, "PBEsol": 2.09, "rev-vdW-DF2": 2.02}}, "agreement_on_the_sign": {"heaped less flat, for the whole cluster (positive if flat is lower)": "too close to tell, as a value is within 0.05 eV of zero", "binding per atom, against lone adatoms": "all 3 methods agree"}, "structures_in_r²SCAN+rVV10": {"surface_cell_ang": [[10.65, 0.0], [-5.33, 9.22]], "flat": {"shape": "planar", "raised_atoms": 0, "distances_between_neighbours_ang": [2.7, 2.71, 2.86], "each_atom's_nearest_in_the_slab_ang": ["H 3.15", "H 3.18, H 3.41, H 3.55", "H 3.21"], "heights_over_the_clean_slab's_highest_atom_but_H_ang": [4.58, 4.34, 4.34], "largest_move_of_a_slab_atom_but_H_ang": 0.0, "bader_charge_e": 0.04, "atoms'_Hirshfeld_moments_muB": [0.3, -0.6, -0.6], "moment_of_the_cell_muB": -1.0, "highest_filled_and_lowest_empty_level_on_the_mesh_from_the_vacuum_eV": [-4.71, -3.8], "binding_within_the_cluster_lifted_off_and_frozen_eV": 5.19, "binding_of_that_frozen_cluster_to_the_slab_eV": 0.38, "distance_to_its_periodic_image_ang": 7.8, "atoms_from_its_middle_ang": ["Sb 0.00 -1.52 0.16", "Sb 1.43 0.77 -0.08", "Sb -1.43 0.75 -0.08"], "nearest_slab_atoms_ang": ["H 0.03 -2.15 -2.93", "H 0.03 0.93 -2.93", "H -2.64 -0.62 -2.93", "H 2.69 -0.62 -2.93", "H -2.63 2.46 -2.93", "H 2.69 2.46 -2.93"]}, "heaped": {"shape": "planar", "raised_atoms": 1, "distances_between_neighbours_ang": [2.7, 2.71, 2.86], "each_atom's_nearest_in_the_slab_ang": ["H 4.16", "H 3.16, H 3.46, H 3.60", "H 3.22"], "heights_over_the_clean_slab's_highest_atom_but_H_ang": [5.6, 4.36, 4.38], "largest_move_of_a_slab_atom_but_H_ang": 0.01, "bader_charge_e": 0.03, "atoms'_Hirshfeld_moments_muB": [0.3, -0.6, -0.6], "moment_of_the_cell_muB": -1.0, "highest_filled_and_lowest_empty_level_on_the_mesh_from_the_vacuum_eV": [-4.67, -3.75], "binding_within_the_cluster_lifted_off_and_frozen_eV": 5.19, "binding_of_that_frozen_cluster_to_the_slab_eV": 0.33, "distance_to_its_periodic_image_ang": 8.2, "atoms_from_its_middle_ang": ["Sb 1.29 0.06 0.82", "Sb -0.70 1.40 -0.42", "Sb -0.59 -1.46 -0.40"], "nearest_slab_atoms_ang": ["H -2.00 1.57 -3.30", "H -2.00 -1.50 -3.29", "H 0.66 0.03 -3.29", "H 0.66 -3.05 -3.29", "H 0.66 3.10 -3.29"]}}, "lone_adatom": {"binding_against_the_free_atom_eV": {"r²SCAN+rVV10": 0.14, "PBEsol": 0.07, "rev-vdW-DF2": 0.16}, "in_r²SCAN+rVV10": {"each_atom's_nearest_in_the_slab_ang": ["H 3.32"], "heights_over_the_clean_slab's_highest_atom_but_H_ang": [4.3], "largest_move_of_a_slab_atom_but_H_ang": 0.0, "bader_charge_e": 0.02, "atoms'_Hirshfeld_moments_muB": [2.8], "moment_of_the_cell_muB": 3.0, "highest_filled_and_lowest_empty_level_on_the_mesh_from_the_vacuum_eV": [-5.68, -3.35]}}, "free_atom's_unpaired_electrons": {"r²SCAN+rVV10": 3.0, "PBEsol": 3.0, "rev-vdW-DF2": 3.0, "HSE06+D3(BJ)": 3.0}, "clean_slab_in_r²SCAN+rVV10": {"band_edges_from_the_vacuum_on_a_3x3_mesh_through_Gamma_eV": [-6.13, -3.29]}, "other_runs": "Those of the lone adatom, the clean slab and the other references are in this pair's record of two atoms, and each smaller cluster's in its own.", "notes_on_the_results": {"doubts": ["With 1 Sb a reacted structure lies lower in r²SCAN+rVV10, so the intact ones that the energies use are only metastable."]}, "run_times": ["relaxations with a learned potential, and not DFT, 4 runs (123 atoms): 1 to 10 s each on one shared H100.", "search for a cluster's structures on the learned potential PET-MAD-S v1.6.0 (123 atoms): 679 s on 8 vCPUs (AMD EPYC).", "search for a cluster's structures on the learned potential PET-OMat-S v1.0.0 (123 atoms): 570 s on 8 vCPUs (AMD EPYC).", "r²SCAN+rVV10 points of a first look at a cluster, in the DFT code, 5 runs (123 atoms): 10 to 23 s each on one H100.", "r²SCAN+rVV10 points of a first look at a cluster (first steps chosen on PET-MAD-S v1.6.0, corrected to them), in the DFT code, 3 runs (123 atoms): 19 to 48 s each on one H100.", "r²SCAN+rVV10 points of a first look at a cluster (first steps chosen on PET-OMat-S v1.0.0, corrected to them), in the DFT code, 8 runs (123 atoms): 17 to 32 s each on one H100.", "r²SCAN+rVV10 points that relax a cluster, in the DFT code, 2 runs (123 atoms): 9 to 12 s each on one H100.", "r²SCAN+rVV10 points that relax a cluster (first steps chosen on PET-MAD-S v1.6.0, corrected to them), in the DFT code (123 atoms): 33 s on one H100.", "r²SCAN+rVV10 points that relax a cluster (first steps chosen on PET-OMat-S v1.0.0, corrected to them), in the DFT code, 5 runs (123 atoms): 15 to 21 s each on one H100.", "r²SCAN+rVV10 points that relax a cluster, with the search for lower states, in the DFT code (123 atoms): 24 s on one H100.", "r²SCAN+rVV10 points that relax a cluster, with the search for lower states (first steps chosen on PET-MAD-S v1.6.0, corrected to them), in the DFT code (123 atoms): 30 s on one H100.", "r²SCAN+rVV10 points that relax a cluster, with the search for lower states (first steps chosen on PET-OMat-S v1.0.0, corrected to them), in the DFT code, 2 runs (123 atoms): 27 to 51 s each on one H100.", "PBEsol points that relax a cluster, with the search for lower states, in the DFT code (123 atoms): 18 s on one H100.", "rev-vdW-DF2 points that relax a cluster, with the search for lower states, in the DFT code (123 atoms): 22 s on one H100.", "r²SCAN+rVV10 single points of a cluster lifted off its slab, with the search for lower states, in the DFT code, 2 runs (3 atoms): 10 to 16 s each on one H100.", "PBEsol points that relax a cluster, with the search for lower states (first steps chosen on PET-OMat-S v1.0.0, corrected to them), in the DFT code (123 atoms): 30 s on one H100.", "rev-vdW-DF2 points that relax a cluster, with the search for lower states (first steps chosen on PET-OMat-S v1.0.0, corrected to them), in the DFT code (123 atoms): 37 s on one H100."]}